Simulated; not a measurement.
{"material": "C2/c Ta₂O₅(100) on P4₂/mnm SnO₂(101)", "family": "junctions of semiconductors and insulators", "design": {"substrate": "SnO2", "film": "Ta2O5", "fit": 1}, "method": "One abrupt interface between two stoichiometric slabs in vacuum, at 0 K, with the film strained to the substrate. Indices are on the axes of each space group's standard setting. Each crystal was relaxed beforehand in r²SCAN+rVV10 in VASP. The learned potential PET-MAD ranked its faces and endings, and with D3 chose the arrangement, and but for magnetic metals and some other magnets set the film's thinning and inner displacements and each slab's far face, which DFT holds as they are. r²SCAN+rVV10 in our DFT code (PAW, 480 eV, dipole correction) relaxed up to 6 Å on each side of the interface, and the same atoms of each slab alone, for up to three pairs of endings. The values are those of the pair with the highest work of separation less the cost of its two cuts, which is the potential's less what the bare slabs gain in DFT. Band edges are those of the unstrained bulk crystals in HSE06, plus any spin–orbit shift from r²SCAN in VASP, lined up by the atoms' potentials in each slab's middle, and followed to the interface along any field there.", "check_against_measurements": {"summary": "The valence offsets were compared with published measurements on 103 pairs, whatever face was measured, and the conduction offsets on 40, many of them derived from measured gaps. They were 0.91 and 0.93 eV off (root mean square). Half of the valence offsets were within 0.38 eV, but 19 missed by over 1 eV, and the worst by 3.9 eV. Sorted afterwards, those with a face that is said to be made neutral by a partly filled plane, or with a warning of a field, did no better than predicting no change, and those with a gap of over 6 eV were about 1.2 eV off. The work and the dipole are unchecked. About a fifth of the library was added after this comparison: most of its magnets, ordered alloys and semimetals, every crystal of over 24 atoms, and those with Pr, Nd or a noble gas.", "properties": {"valence offset": {"bar": "missed, with a mean error in a change of 0.92 eV, against a bar of 0.35 and 1.76 for predicting no change", "least_change_taken_as_resolved": "0.95 eV"}, "conduction offset": {"bar": "missed, with a mean error in a change of 0.70 eV, against a bar of 0.35 and 1.42 for predicting no change", "least_change_taken_as_resolved": "0.95 eV"}}}, "known_limit": "Our DFT code often warns that a k-mesh, which is shifted off Γ, lacks the crystal's symmetry. For 107 bulk crystals with that warning, the HSE06 gaps were within 0.1 eV of VASP's. Its effect on the slabs is untested.", "warnings": ["This is the B form of Ta₂O₅, which is made under pressure, and not the form of usual films.", "Nothing tests how far the two crystals would react in time, or whether this interface could be grown. Other faces, endings or oxygen contents can give very different values."], "substrate": {"formula": "SnO2", "space_group": "P4_2/mnm", "lattice_lengths_A": [4.752, 4.752, 3.205], "face": "(101)", "cells_in_the_ending": 1, "outer_planes_before_relaxing": "O₂, Sn₂ at 0.8 Å, O₂ at 1.6 Å, O₂ at 2.7 Å", "on_the_relaxed_bare_face": "each element's outermost atom lies at a depth of 0.0 Å for O and 0.9 Å for Sn", "hse06_gap_eV": 2.85, "r2scan_rvv10_gap_without_spin_orbit_coupling_eV": 1.75, "spin_orbit_coupling_included": true, "bare_ionisation_energy_eV": 8.7, "bare_electron_affinity_eV": 5.85}, "film": {"formula": "Ta2O5", "space_group": "C2/c", "lattice_lengths_A": [12.798, 4.838, 5.511], "face": "(100)", "cells_in_the_ending": 1, "outer_planes_before_relaxing": "O₂, Ta₂ at 0.8 Å, O₂ at 1.2 Å, O₂ at 2.5 Å", "on_the_relaxed_bare_face": "each element's outermost atom lies at a depth of 0.0 Å for O and 0.8 Å for Ta", "note": "The lattice lengths are the unstrained crystal's, and the bare levels the strained film's.", "hse06_gap_eV": 4.69, "r2scan_rvv10_gap_without_spin_orbit_coupling_eV": 3.68, "spin_orbit_coupling_included": true, "bare_ionisation_energy_eV": 8.8, "bare_electron_affinity_eV": 4.12}, "fit": "1 cell of Ta₂O₅(100) on 1 of SnO₂(101), with [010] along [010], in 27.2 Å² and 84 atoms; the film is strained by +4.0% and −1.8% in the plane and −0.9% along its normal", "values": {"valence_offset_eV": -0.01, "conduction_offset_eV": 1.82, "work_of_separation_J_per_m2": 3.35, "shortest_distance_across_A": 2.07, "interface_dipole_eV": 0.09, "alignment": "between types I and II, as the two valence edges are nearly level"}, "standard_errors": {}, "definitions": {"valence_offset_eV": "The film's valence edge less the substrate's.", "conduction_offset_eV": "The film's conduction edge less the substrate's.", "work_of_separation_J_per_m2": "The energy to part the interface into two relaxed slabs, with the film still strained.", "shortest_distance_across_A": "The shortest distance between an atom of the substrate and one of the film.", "interface_dipole_eV": "How far joining raises the film's levels against the substrate's, from where a common vacuum level puts them."}, "search": ["the learned potential PET-MAD, with D3's dispersion, relaxed 32 placings, and has a work of separation of 3.22 J/m² for this one", "SnO₂ ends, before relaxing and in one cell of its face, in O₂, Sn₂ at 0.8 Å, O₂ at 1.6 Å, O₂ at 2.7 Å", "Ta₂O₅ ends, before relaxing and in one cell of its face, in O₂, Ta₂ at 0.8 Å, O₂ at 1.2 Å, O₂ at 2.5 Å"], "other_endings": [], "bonding": "shortest distance across 2.07 Å (O–Sn, the film's atom first); contacts within 1.17 times their covalent radii and 0.7 Å of both atoms' shortest: O–Sn 7.3 per nm² at 2.07 Å, Ta–O 7.3 per nm² at 2.08 Å", "structure": {"cell_A": [[4.752, 0.0, 0.0], [0.0, 5.732, 0.0], [0.0, 0.0, 50.4]], "symbols": "O O Sn Sn O O O O Sn Sn O O O O Sn Sn O O O O Sn Sn O O O O Sn Sn O O O O Sn Sn O O O O Sn Sn O O O O Ta Ta O O O O O O Ta Ta O O O O Ta Ta O O O O O O Ta Ta O O O O Ta Ta O O O O O O Ta Ta O O", "substrate_atoms": 42, "positions_from_the_learned_potential_A": [[1.49, 3.85, 7.19], [0.88, 0.99, 7.19], [0.18, 5.09, 8.06], [2.19, 2.23, 8.06], [3.29, 0.51, 8.76], [3.84, 3.38, 8.76], [1.46, 2.03, 9.94], [0.92, 4.89, 9.94], [4.72, 3.22, 10.67], [2.41, 0.36, 10.67], [3.3, 4.43, 11.49], [3.82, 1.57, 11.49], [1.45, 0.23, 12.51], [0.92, 3.1, 12.51], [0.0, 1.44, 13.33], [2.38, 4.3, 13.33], [3.3, 2.64, 14.14], [3.83, 5.51, 14.14], [1.45, 4.17, 15.17], [0.92, 1.31, 15.17], [0.0, 5.38, 15.98], [2.38, 2.51, 15.98], [3.3, 0.85, 16.8], [3.83, 3.71, 16.8], [1.45, 2.38, 17.83], [0.92, 5.25, 17.83], [0.0, 3.58, 18.64], [2.38, 0.72, 18.64], [3.3, 4.79, 19.45], [3.83, 1.92, 19.45], [1.46, 0.59, 20.49], [0.91, 3.45, 20.49], [4.75, 1.78, 21.29], [2.38, 4.65, 21.29], [3.28, 2.98, 22.09], [3.85, 0.11, 22.09], [1.49, 4.54, 23.16], [0.89, 1.68, 23.16], [4.74, 5.72, 23.94], [2.39, 2.85, 23.94], [3.21, 1.13, 24.72], [3.92, 4.0, 24.72], [1.23, 3.19, 43.21], [1.15, 0.32, 43.21], [2.25, 4.65, 42.42], [0.13, 1.79, 42.42], [3.52, 0.4, 42.35], [3.61, 3.27, 42.35], [0.73, 1.73, 40.63], [1.65, 4.6, 40.63], [3.81, 5.6, 39.3], [3.33, 2.74, 39.3], [0.01, 1.38, 38.9], [2.38, 4.25, 38.9], [0.87, 3.26, 38.08], [1.51, 0.39, 38.08], [3.89, 1.54, 37.01], [3.25, 4.4, 37.01], [4.74, 3.42, 36.2], [2.39, 0.56, 36.2], [0.95, 4.93, 35.8], [1.43, 2.06, 35.8], [3.13, 0.14, 34.48], [4.01, 3.01, 34.48], [1.43, 3.95, 33.15], [0.95, 1.08, 33.15], [2.39, 5.45, 32.76], [4.75, 2.59, 32.76], [3.25, 1.61, 31.94], [3.89, 4.47, 31.94], [1.51, 5.62, 30.87], [0.87, 2.75, 30.87], [2.37, 1.76, 30.04], [0.01, 4.62, 30.04], [3.31, 3.28, 29.66], [3.82, 0.42, 29.66], [0.74, 4.22, 28.33], [1.64, 1.36, 28.33], [3.8, 2.3, 27.02], [3.33, 5.16, 27.02], [4.75, 3.8, 26.61], [2.38, 0.93, 26.61], [0.92, 5.64, 25.78], [1.46, 2.77, 25.78]], "relaxed_positions_A": [[1.49, 3.85, 7.19], [0.88, 0.99, 7.19], [0.18, 5.09, 8.06], [2.19, 2.23, 8.06], [3.29, 0.51, 8.76], [3.84, 3.38, 8.76], [1.46, 2.03, 9.94], [0.92, 4.89, 9.94], [4.72, 3.22, 10.67], [2.41, 0.36, 10.67], [3.3, 4.43, 11.49], [3.82, 1.57, 11.49], [1.45, 0.23, 12.51], [0.92, 3.1, 12.51], [0.0, 1.44, 13.33], [2.38, 4.3, 13.33], [3.3, 2.64, 14.14], [3.83, 5.51, 14.14], [1.45, 4.17, 15.17], [0.92, 1.31, 15.17], [0.0, 5.38, 15.98], [2.38, 2.51, 15.98], [3.3, 0.85, 16.8], [3.83, 3.71, 16.8], [1.45, 2.38, 17.83], [0.92, 5.25, 17.83], [0.0, 3.58, 18.64], [2.38, 0.72, 18.64], [3.3, 4.79, 19.45], [3.83, 1.92, 19.45], [1.46, 0.59, 20.49], [0.92, 3.46, 20.48], [4.75, 1.79, 21.29], [2.37, 4.66, 21.29], [3.28, 2.98, 22.08], [3.85, 0.12, 22.08], [1.49, 4.55, 23.15], [0.89, 1.68, 23.15], [4.74, 5.73, 23.94], [2.39, 2.86, 23.94], [3.21, 1.14, 24.72], [3.92, 4.0, 24.72], [1.23, 3.16, 43.22], [1.14, 0.3, 43.22], [2.24, 4.63, 42.43], [0.13, 1.76, 42.43], [3.52, 0.38, 42.36], [3.6, 3.25, 42.36], [0.73, 1.71, 40.64], [1.65, 4.58, 40.64], [3.8, 5.58, 39.31], [3.33, 2.71, 39.31], [0.0, 1.36, 38.91], [2.38, 4.22, 38.91], [0.87, 3.23, 38.09], [1.51, 0.37, 38.09], [3.88, 1.52, 37.02], [3.24, 4.38, 37.02], [4.74, 3.4, 36.2], [2.39, 0.54, 36.2], [0.95, 4.91, 35.81], [1.43, 2.04, 35.81], [3.12, 0.12, 34.49], [4.01, 2.98, 34.49], [1.43, 3.93, 33.16], [0.95, 1.06, 33.16], [2.39, 5.43, 32.76], [4.74, 2.57, 32.76], [3.25, 1.58, 31.95], [3.89, 4.45, 31.95], [1.5, 5.6, 30.87], [0.87, 2.73, 30.87], [2.37, 1.73, 30.06], [0.01, 4.6, 30.06], [3.32, 3.25, 29.66], [3.81, 0.38, 29.66], [0.76, 4.22, 28.33], [1.62, 1.35, 28.33], [3.78, 2.33, 27.02], [3.35, 5.19, 27.02], [4.75, 3.82, 26.62], [2.38, 0.95, 26.62], [0.92, 5.65, 25.78], [1.45, 2.78, 25.78]], "largest_force_eV_per_A": 0.069}, "run_times": ["structure search with the learned potential PET-MAD and D3 (84 atoms): 371 s on 16 vCPUs (AMD EPYC).", "r²SCAN+rVV10 potentials and edges of a bulk crystal in our DFT code, 2 runs (6 to 14 atoms): 6 to 9 s each on 16 vCPUs (Intel Xeon).", "HSE06 band edges of a bulk crystal in our DFT code, 2 runs (6 to 14 atoms): 5 to 10 s each on 16 vCPUs (AMD EPYC).", "r²SCAN+rVV10 relaxation of a slab in our DFT code, 3 runs (42 to 84 atoms): 36 to 235 s each on 16 vCPUs (AMD EPYC).", "r²SCAN+rVV10 single point of a slab in our DFT code, 3 runs (42 to 84 atoms): 15 to 111 s each on 16 vCPUs (AMD EPYC)."]}